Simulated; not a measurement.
{"formula": "Ra2ZrSnO6", "space_group": "Fm-3m", "property": "Bader charges", "method": {"name": "r²SCAN, with Bader's analysis of the density", "program": "our DFT code", "known_error": "In our tests on over 100 crystals, our DFT code's and VASP's mean charges of an element differed by 0.01 e in the median, and by about 0.3 e at most, in perchlorates, where our DFT code's match a calculation with all the electrons."}, "notes": ["A Bader charge is not an oxidation state: in a salt it's usually smaller, and in an alloy it also counts how the atoms share the space.", "Our own script averages the atoms' charges, and gives any maximum of the density on a bond between two like atoms of a non-metal or metalloid to those atoms.", "The values leave out spin–orbit coupling.", "The remaining notes are on the crystal's structure and ground state.", "Nearly all the compounds of Ra from which the hull is built are copies of like elements' compounds, so a missing competing phase is likelier than usual.", "The gap in r²SCAN is typically 20 to 30% too narrow, by our tests."], "values": {"mean_charges_e": {"Ra": 1.61, "Zr": 2.63, "Sn": 2.53, "O": -1.4}, "mean_basin_volumes_Å3": {"Ra": 24.3, "Zr": 10.0, "Sn": 9.9, "O": 13.4}}, "structure": {"cell": {"a": 8.42}, "sites": [["Ra", "8c", 0.25, 0.25, 0.25], ["Zr", "4a", 0, 0, 0], ["Sn", "4b", 0.5, 0.5, 0.5], ["O", "24e", 0.2512, 0, 0]], "relaxed_in": "r²SCAN", "starting_structure": "a guess, made by putting other elements into another crystal's structure, with its cell estimated from like compounds, by learned potentials and a fit to DFT's volumes"}, "ground_state": {"method": "r²SCAN", "program": "our DFT code", "energy_above_hull_meV_per_atom": 0, "magnetic_order": "none"}, "run_times": {"this_property": ["Our DFT code, r²SCAN single point with Bader charges (10 atoms, 7×7×7 k-mesh): 14 s on 4 vCPUs (Intel Xeon)."]}}